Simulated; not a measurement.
{"property": "binding of a point defect to a dislocation", "host": "Zr", "host_structure": "hcp", "dislocation": "prismatic ⟨a⟩ edge dislocation", "burgers_vector": "1/3⟨11-20⟩, 3.18 Å long", "line": "[0001]", "glide_plane": "{1-100}", "defect": "Nb in place of Zr", "series": ["Substitutes for Zr, and its vacancy, at the prismatic ⟨a⟩ edge dislocation in Zr, by defect", "Nb in place of Zr at the dislocations of Zr, by dislocation", "Substitutional Nb at the prismatic ⟨a⟩ edge dislocation in hcp elements, by host"], "definition": "The defect's energy in the perfect crystal less that at its best place found at the core, each over the same cell without it, so that a positive value means attraction. The defect is defined by the atoms added and removed, and may take any shape.", "cell": "A periodic cell of 648 atoms, 10.2 Å long along the line, has two straight dislocations of opposite sign. Each lies 25 Å from the nearest other, and the cell was strained to cancel its mean normal stresses across the line, which leaves shear stresses of up to 0.1 GPa. Like dislocations repeat every 43 Å on a glide plane, which makes a split or spread core narrower than a lone one. One dislocation takes the defect.", "method": "Plane-wave PAW DFT in our DFT code, at 0 K, with no vibrations or spin–orbit coupling. Every run has a cutoff of 330 eV (the middle of its fade, and below the program's default for many elements) and Gaussian smearing of 0.25 eV. PBEsol relaxed the structures, at its own lattice. The values in r²SCAN and RPBE are single points on those, scaled to each one's own volume. Each supercell's energy follows our DFT code's search for lower electronic states, magnetic ones included. The reference is a perfect supercell of 256 atoms with the same length along the line. Forces are under 0.02 eV/Å, with the atoms over 13 Å across the line from the defect held, on a 1×1×2 k-mesh that is shifted by a quarter step. Half-shifted meshes of 2×2×6 and 3×3×6 in the two cells, run from the same moments with no new search, change PBEsol's binding by -0.01 eV, which is added to each method's value. They also decide between places within 0.08 eV.", "search": "At the core the learned potential PET-MAD made 47 relaxations, from unlike sites and from random leaps. DFT relaxed 4 structures: the lowest of those and some sites picked for their strain or bonding. The perfect crystal was searched likewise, with 1 in DFT.", "known_errors": "This kind of calculation narrowly missed its check against measurements. r²SCAN gave 9 of 13 bindings within a factor of 1.5 (median error 18%), while H in Al, N in Fe, O in Ta and Ag in Al were 36 to 70% too weak. Differences between like cases had 13 of 16 signs right, but a median error of 53%, where 50% was allowed. That covers only the hosts Al, Fe, Ni, Cu, Ag, Ta and W. In a test with embedded-atom potentials, this cell bound a vacancy 27% more strongly in Mg and 57% more strongly in Zr than a cell over twice as wide. In 5 DFT repeats, a line at least half as long again changed the binding by 0.015 eV (3%) on average. In 11 random cases, a search twice as wide and from another seed changed none by over 0.03 eV (3%). On nine bindings in Al, Cu, Mo and W, eight of them in smaller cells, r²SCAN in VASP differed by 0.012 eV (2%) on average, and by at most 0.035 eV (9%). On 27 in Al, Nb and Ta it differed by 0.029 eV (4%) on average, and most for Fe, whose moments differed too: by 0.12 eV (14%) in Ta, and by 0.23 eV in Nb, where our DFT code found no binding. In 58 tests of r²SCAN, PBEsol and RPBE on small cells, these settings gave forces within 0.5% of those at 600 eV with the default cores.", "binding_energy_eV": {"PBEsol": 0.42, "r²SCAN": 0.46, "RPBE": 0.45}, "agreement": "All find attraction. They span 0.04 eV, or 9% of their mean size.", "by_place": {"about": "PBEsol's binding at each unlike place that it relaxed, on the relaxations' mesh, plus the finer meshes' change of the best place's binding. So the other rows can be 0.1 eV off.", "columns": ["x from the core's middle (Å)", "y", "the clean site's volume (% over the crystal's)", "nearest atoms", "binding (eV)"], "rows": [[0.9, -1.6, -4.2, "11 Zr at 2.81–3.29 Å", 0.42], [-2.0, -1.6, -4.0, "11 Zr at 2.81–3.30 Å", 0.42], [19.3, 2.9, 0.0, "12 Zr at 3.06–3.20 Å", 0.02, "between the dislocations"], [1.2, 1.6, 9.0, "13 Zr at 2.87–3.57 Å", -0.17]]}, "structures_in_PBEsol": {"about": "Of the main states. Atoms are given in Å from the guest, with z along the line, and at the core y normal to {1-100}. The crystal's nearest neighbours are 3.17 Å apart. A Löwdin charge depends on its basis, and suits only a comparison of the two places.", "clean_core": {"atoms_unlike_the_crystal's_by_common_neighbour_analysis_in_5.12_ang_of_line": {"other": 16}}, "at_the_core": {"ang_from_the_core's_middle": 1.8, "side": "the extra half-plane's (compressed)", "clean_site's_Voronoi_volume_percent_over_the_crystal's": -4.2, "nearest_atoms": "11 Zr at 2.81–3.29 Å", "ang_off_its_site": 0.08, "host_atoms_that_moved_over_0.3_bonds": 0, "Lowdin_charge_e": 0.0, "moment_added_to_the_cell_muB": 0.0, "atoms": ["Nb 0.00 0.00 0.00", "Zr -2.81 0.09 0.00", "Zr 2.82 0.18 0.00", "Zr 0.07 -1.47 2.54", "Zr 0.07 -1.47 -2.54", "Zr 0.16 2.95 0.00", "Zr -1.43 -2.70 0.00", "Zr 1.58 -2.68 0.00", "Zr -1.43 1.38 -2.54", "Zr -1.43 1.38 2.54", "Zr 1.48 1.38 2.58", "Zr 1.48 1.38 -2.59", "Zr -2.94 -1.49 2.56", "Zr -2.93 -1.49 -2.56", "Zr 3.05 -1.49 2.55", "Zr 3.05 -1.49 -2.56", "Zr -3.17 3.10 0.00", "Zr 3.52 3.17 0.00"]}, "in_the_perfect_crystal": {"nearest_atoms": "12 Zr at 3.11–3.13 Å", "ang_off_its_site": 0.0, "host_atoms_that_moved_over_0.3_bonds": 0, "Lowdin_charge_e": 0.11, "moment_added_to_the_cell_muB": 0.0, "atoms": ["Nb 0.00 0.00 0.00", "Zr 0.00 1.80 -2.54", "Zr -1.56 -0.90 2.54", "Zr 0.00 1.80 2.54", "Zr 1.56 -0.90 2.54", "Zr 1.56 -0.90 -2.54", "Zr -1.56 -0.90 -2.54", "Zr -1.57 2.70 0.00", "Zr -3.13 0.01 0.00", "Zr -1.55 -2.71 0.00", "Zr 1.56 -2.71 0.00", "Zr 1.58 2.70 0.00", "Zr 3.13 0.01 0.00", "Zr -3.19 1.84 2.57", "Zr -3.19 1.84 -2.57", "Zr 3.19 1.84 -2.57", "Zr 0.00 -3.69 2.57", "Zr 0.00 -3.69 -2.57", "Zr 3.20 1.84 2.57"]}}, "run_times": ["PBEsol relaxation of the host alone in the dipole's cell, with a search for lower electronic states, in our DFT code (648 atoms): 279 s on one H100.", "a search of a defect's sites and shapes, with the learned potential PET-MAD, 2 runs (256 to 648 atoms): 64 to 90 s each on 16 vCPUs (Intel Xeon).", "PBEsol relaxation of the defect in the dipole's cell, with a search for lower electronic states, in our DFT code, 4 runs (648 atoms): 220 to 248 s each on one H100.", "PBEsol single point of the host alone in the dipole's cell, on a finer mesh, in our DFT code (648 atoms): 116 s on one H100.", "PBEsol single point of the defect in the dipole's cell, on a finer mesh, in our DFT code, 2 runs (648 atoms): 152 to 153 s each on one H100.", "r²SCAN single point of the defect in the dipole's cell, with a search for lower electronic states, in our DFT code (648 atoms): 481 s on one H100.", "r²SCAN single point of the host alone in the dipole's cell, with a search for lower electronic states, in our DFT code (648 atoms): 447 s on one H100.", "RPBE single point of the defect in the dipole's cell, with a search for lower electronic states, in our DFT code (648 atoms): 206 s on one H100.", "RPBE single point of the host alone in the dipole's cell, with a search for lower electronic states, in our DFT code (648 atoms): 210 s on one H100.", "PBEsol relaxation of the host alone in the perfect supercell, with a search for lower electronic states, in our DFT code (256 atoms): 39 s on one H100.", "PBEsol relaxation of the defect in the perfect supercell, with a search for lower electronic states, in our DFT code (256 atoms): 46 s on one H100.", "PBEsol single point of the host alone in the perfect supercell, on a finer mesh, in our DFT code (256 atoms): 26 s on one H100.", "PBEsol single point of the defect in the perfect supercell, on a finer mesh, in our DFT code (256 atoms): 29 s on one H100.", "r²SCAN single point of the defect in the perfect supercell, with a search for lower electronic states, in our DFT code (256 atoms): 75 s on one H100.", "r²SCAN single point of the host alone in the perfect supercell, with a search for lower electronic states, in our DFT code (256 atoms): 64 s on one H100.", "RPBE single point of the defect in the perfect supercell, with a search for lower electronic states, in our DFT code (256 atoms): 40 s on one H100.", "RPBE single point of the host alone in the perfect supercell, with a search for lower electronic states, in our DFT code (256 atoms): 40 s on one H100."]}